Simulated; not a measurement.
{"material": "Fd-3m Ca₂Ta₂O₇(100) on P2/c GdTaO₄(001)", "family": "junctions of semiconductors and insulators", "design": {"substrate": "GdTaO4", "film": "Ca2Ta2O7", "fit": 1}, "method": "One abrupt interface between two stoichiometric slabs in vacuum, at 0 K, with the film strained to the substrate. Indices are on the axes of each space group's standard setting. Each crystal was relaxed beforehand in r²SCAN+rVV10 in VASP. The learned potential PET-MAD ranked its faces and endings, and with D3 chose the arrangement, and but for magnetic metals and some other magnets set the film's thinning and inner displacements and each slab's far face, which DFT holds as they are. r²SCAN+rVV10 in our DFT code (PAW, 480 eV, dipole correction) relaxed up to 6 Å on each side of the interface, and the same atoms of each slab alone, for up to three pairs of endings. The values are those of the pair with the highest work of separation less the cost of its two cuts, which is the potential's less what the bare slabs gain in DFT. Band edges are those of the unstrained bulk crystals in HSE06, plus any spin–orbit shift from r²SCAN in VASP, lined up by the atoms' potentials in each slab's middle, and followed to the interface along any field there.", "check_against_measurements": {"summary": "The valence offsets were compared with published measurements on 103 pairs, whatever face was measured, and the conduction offsets on 40, many of them derived from measured gaps. They were 0.91 and 0.93 eV off (root mean square). Half of the valence offsets were within 0.38 eV, but 19 missed by over 1 eV, and the worst by 3.9 eV. Sorted afterwards, those with a face that is said to be made neutral by a partly filled plane, or with a warning of a field, did no better than predicting no change, and those with a gap of over 6 eV were about 1.2 eV off. The work and the dipole are unchecked. About a fifth of the library was added after this comparison: most of its magnets, ordered alloys and semimetals, every crystal of over 24 atoms, and those with Pr, Nd or a noble gas.", "properties": {"valence offset": {"bar": "missed, with a mean error in a change of 0.92 eV, against a bar of 0.35 and 1.76 for predicting no change", "least_change_taken_as_resolved": "0.95 eV"}, "conduction offset": {"bar": "missed, with a mean error in a change of 0.70 eV, against a bar of 0.35 and 1.42 for predicting no change", "least_change_taken_as_resolved": "0.95 eV"}}}, "known_limit": "Where our DFT code holds a lanthanide's 4f shell in the core, it uses pslibrary's PAW files with an added f projector. That projector was set by agreement with VASP, so a repeat in VASP isn't wholly independent. Our DFT code often warns that a k-mesh, which is shifted off Γ, lacks the crystal's symmetry. For 107 bulk crystals with that warning, the HSE06 gaps were within 0.1 eV of VASP's. Its effect on the slabs is untested.", "warnings": ["The 4f electrons of Gd are held in the core, as for a trivalent atom, by pslibrary's PAW files with an added f projector that was set by agreement with VASP.", "Nothing tests how far the two crystals would react in time, or whether this interface could be grown. Other faces, endings or oxygen contents can give very different values."], "caution": "Some of these results are doubtful; see the notes after them.", "substrate": {"formula": "GdTaO4", "space_group": "P2/c", "lattice_lengths_A": [5.141, 5.462, 5.326], "face": "(001)", "cells_in_the_ending": 1, "outer_planes_before_relaxing": "O, O at 0.5 Å, GdTa at 1.3 Å, O at 2.1 Å (the cut goes through a plane of O₂, and leaves it partly filled, with O)", "on_the_relaxed_bare_face": "each element's outermost atom lies at a depth of 0.0 Å for O, 1.1 Å for Gd and 1.1 Å for Ta", "hse06_gap_eV": 5.6, "r2scan_rvv10_gap_without_spin_orbit_coupling_eV": 4.54, "spin_orbit_coupling_included": true, "bare_ionisation_energy_eV": 8.46, "bare_electron_affinity_eV": 2.85}, "film": {"formula": "Ca2Ta2O7", "space_group": "Fd-3m", "lattice_lengths_A": [10.412, 10.412, 10.412], "face": "(100)", "cells_in_the_ending": 1, "outer_planes_before_relaxing": "O, CaTa at 1.3 Å, O at 2.0 Å, O₄ at 2.6 Å (the cut goes through a plane of O₅, and leaves it partly filled, with O)", "on_the_relaxed_bare_face": "each element's outermost atom lies at a depth of 0.0 Å for O, 1.7 Å for Ca and 1.7 Å for Ta", "note": "The lattice lengths are the unstrained crystal's, and the bare levels the strained film's.", "hse06_gap_eV": 3.71, "r2scan_rvv10_gap_without_spin_orbit_coupling_eV": 2.78, "spin_orbit_coupling_included": true, "bare_ionisation_energy_eV": 7.13, "bare_electron_affinity_eV": 3.42}, "fit": "1 cell of Ca₂Ta₂O₇(100) on 2 of GdTaO₄(001), with [01-1] along [110], in 56.2 Å² and 161 atoms; the film is strained by +4.9% and −1.2% in the plane and −1.1% along its normal", "values": {"valence_offset_eV": 0.65, "conduction_offset_eV": -1.24, "work_of_separation_J_per_m2": 1.58, "shortest_distance_across_A": 1.98, "interface_dipole_eV": -0.67, "alignment": "straddling (type I), with the lower conduction edge in Ca₂Ta₂O₇ and the higher valence edge in Ca₂Ta₂O₇"}, "standard_errors": {}, "definitions": {"valence_offset_eV": "The film's valence edge less the substrate's.", "conduction_offset_eV": "The film's conduction edge less the substrate's.", "work_of_separation_J_per_m2": "The energy to part the interface into two relaxed slabs, with the film still strained.", "shortest_distance_across_A": "The shortest distance between an atom of the substrate and one of the film.", "interface_dipole_eV": "How far joining raises the film's levels against the substrate's, from where a common vacuum level puts them."}, "search": ["the learned potential PET-MAD, with D3's dispersion, relaxed 32 placings, and has a work of separation of 1.58 J/m² for this one", "GdTaO₄ ends, before relaxing and in one cell of its face, in O, O at 0.5 Å, GdTa at 1.3 Å, O at 2.1 Å (the cut goes through a plane of O₂, and leaves it partly filled, with O)", "Ca₂Ta₂O₇ ends, before relaxing and in one cell of its face, in O, CaTa at 1.3 Å, O at 2.0 Å, O₄ at 2.6 Å (the cut goes through a plane of O₅, and leaves it partly filled, with O)", "the potential has no spin, and was given Y in place of Gd"], "other_endings": [], "bonding": "shortest distance across 1.98 Å (Ta–O, the film's atom first); contacts within 1.17 times their covalent radii and 0.7 Å of both atoms' shortest: Ta–O 1.8 per nm² at 1.98 Å, O–Gd 3.6 per nm² at 2.29–2.32 Å, O–Ta 1.8 per nm² at 2.29 Å, Ca–O 3.6 per nm² at 2.38–2.57 Å", "structure": {"cell_A": [[5.141, 5.462, 0.0], [-5.141, 5.462, 0.0], [0.0, 0.0, 51.84]], "symbols": "O O Gd Ta O O O O Gd Ta O O O O Gd Ta O O O O Gd Ta O O O O Gd Ta O O O O Gd Ta O O O O Gd Ta O O O O Gd Ta O O O O Gd Ta O O O O Gd Ta O O O O Gd Ta O O O O Gd Ta O O O O Gd Ta O O O O Gd Ta O O O Ca Ta O O O O O O Ca Ca Ta Ta O O O O O O O Ca Ca Ta Ta O O O O O O O Ca Ca Ta Ta O O O O O O O Ca Ca Ta Ta O O O O O O O Ca Ca Ta Ta O O O O O O O Ca Ca Ta Ta O O O O O O Ca Ta O", "substrate_atoms": 84, "positions_from_the_learned_potential_A": [[0.25, 2.74, 6.61], [3.38, 5.14, 6.79], [-3.26, 6.76, 7.71], [-0.66, 9.41, 7.66], [0.67, 5.08, 8.41], [-1.98, 8.44, 8.75], [0.49, 2.45, 9.21], [-2.05, 5.87, 9.48], [1.69, 4.16, 10.29], [-0.86, 7.09, 10.3], [0.29, 0.4, 11.1], [-2.21, 7.87, 11.52], [0.17, 3.02, 11.72], [2.78, 5.01, 12.14], [-3.75, 6.74, 12.93], [-1.18, 9.25, 12.93], [0.0, 5.01, 13.71], [2.63, 3.07, 14.2], [-0.15, 7.86, 14.29], [-2.67, 5.92, 14.79], [1.08, 4.18, 15.57], [-1.49, 7.14, 15.57], [-0.31, 5.92, 16.35], [-2.82, 7.86, 16.85], [-0.46, 8.53, 16.94], [2.16, 5.01, 17.43], [0.77, 1.28, 18.21], [3.34, 3.79, 18.21], [4.53, 5.01, 19.0], [2.0, 3.03, 19.43], [-0.77, 7.87, 19.62], [-3.28, 5.87, 20.04], [0.48, 4.16, 20.81], [-2.12, 7.09, 20.84], [-0.93, 5.88, 21.64], [1.67, 2.44, 21.95], [-1.03, 8.45, 22.34], [1.56, 5.1, 22.58], [0.21, 1.31, 23.45], [2.79, 3.96, 23.43], [4.0, 5.01, 24.31], [1.75, 2.88, 24.54], [0.25, 8.2, 6.61], [-1.77, 5.14, 6.79], [1.88, 6.76, 7.71], [-0.66, 3.94, 7.66], [-4.47, 5.08, 8.41], [-1.98, 2.97, 8.75], [0.49, 7.91, 9.21], [3.1, 5.87, 9.48], [-3.45, 4.16, 10.29], [-0.86, 1.62, 10.3], [0.29, 5.86, 11.1], [-2.21, 2.41, 11.52], [0.17, 8.48, 11.72], [-2.36, 5.01, 12.14], [1.39, 6.74, 12.93], [-1.18, 3.79, 12.93], [0.0, 10.47, 13.71], [-2.51, 3.07, 14.2], [-0.15, 2.39, 14.29], [2.47, 5.92, 14.79], [1.08, 9.64, 15.57], [-1.49, 1.68, 15.57], [-0.31, 0.46, 16.35], [2.32, 7.86, 16.85], [-0.46, 3.07, 16.94], [-2.98, 5.01, 17.43], [0.77, 6.74, 18.21], [-1.8, 3.79, 18.21], [-0.62, 5.01, 19.0], [2.0, 8.51, 19.47], [-0.77, 2.39, 19.58], [1.88, 5.9, 20.02], [0.49, 9.64, 20.87], [3.03, 7.11, 20.84], [4.24, 5.91, 21.65], [1.73, 7.9, 22.05], [-1.01, 3.08, 22.24], [-3.54, 5.08, 22.73], [0.25, 6.72, 23.41], [-2.28, 3.89, 23.5], [-1.21, 5.12, 24.35], [1.42, 8.59, 24.63], [-3.48, 6.19, 45.23], [-1.84, 4.59, 43.88], [0.89, 1.46, 43.79], [4.51, 6.06, 43.32], [-2.71, 3.19, 42.66], [-3.07, 6.13, 42.57], [0.66, 3.37, 43.28], [-1.01, 8.27, 42.8], [-0.44, 5.55, 42.2], [3.31, 6.98, 41.48], [0.67, 9.65, 41.7], [-1.58, 7.1, 41.6], [0.75, 4.18, 41.48], [2.14, 2.92, 40.89], [4.68, 5.56, 40.25], [-0.45, 3.34, 40.37], [-0.4, 7.7, 40.2], [1.57, 5.59, 40.43], [-2.35, 5.56, 40.16], [2.18, 8.22, 39.61], [3.46, 4.17, 38.97], [0.88, 1.4, 38.99], [-1.75, 4.22, 39.01], [0.89, 6.91, 38.94], [-0.39, 5.52, 38.29], [2.18, 2.78, 37.69], [-2.96, 4.88, 37.69], [2.18, 6.14, 37.68], [0.22, 8.25, 37.69], [-1.0, 2.78, 37.69], [4.75, 5.51, 37.08], [-1.67, 6.88, 36.41], [0.91, 4.16, 36.4], [3.46, 6.89, 36.4], [0.89, 9.62, 36.41], [2.18, 8.24, 35.72], [-0.39, 5.51, 35.11], [-0.39, 8.88, 35.12], [-0.39, 2.14, 35.11], [-3.56, 5.51, 35.11], [2.78, 5.52, 35.11], [2.18, 2.78, 34.51], [-1.68, 4.15, 33.83], [0.89, 6.88, 33.83], [3.49, 4.16, 33.82], [0.91, 1.43, 33.83], [4.75, 5.52, 33.14], [2.18, 8.24, 32.54], [2.18, 4.88, 32.54], [-2.97, 6.14, 32.53], [0.22, 2.79, 32.54], [-1.0, 8.24, 32.54], [-0.39, 5.51, 31.93], [3.43, 6.86, 31.24], [0.86, 9.57, 31.21], [-1.66, 6.93, 31.26], [0.91, 4.18, 31.28], [2.18, 2.78, 30.63], [4.69, 5.46, 29.93], [-0.4, 3.28, 29.98], [-0.42, 7.6, 29.92], [1.62, 5.47, 30.02], [-2.49, 5.59, 29.86], [2.14, 8.32, 29.54], [3.23, 4.21, 28.61], [0.92, 1.52, 28.96], [-1.61, 4.19, 28.86], [0.98, 6.91, 28.67], [-0.34, 5.49, 28.17], [1.57, 3.1, 27.67], [2.55, 6.29, 27.61], [0.68, 7.98, 27.16], [-1.86, 3.51, 27.15], [-1.31, 2.35, 24.85], [0.38, 4.03, 26.09], [2.28, 7.45, 25.99], [1.42, 6.0, 25.2]], "relaxed_positions_A": [[0.25, 2.74, 6.61], [3.38, 5.14, 6.79], [-3.26, 6.76, 7.71], [-0.66, 9.41, 7.66], [0.67, 5.08, 8.41], [-1.98, 8.44, 8.75], [0.49, 2.45, 9.21], [-2.05, 5.87, 9.48], [1.69, 4.16, 10.29], [-0.86, 7.09, 10.3], [0.29, 0.4, 11.1], [-2.21, 7.87, 11.52], [0.17, 3.02, 11.72], [2.78, 5.01, 12.14], [-3.75, 6.74, 12.93], [-1.18, 9.25, 12.93], [0.0, 5.01, 13.71], [2.63, 3.07, 14.2], [-0.15, 7.86, 14.29], [-2.67, 5.92, 14.79], [1.08, 4.18, 15.57], [-1.49, 7.14, 15.57], [-0.31, 5.92, 16.35], [-2.82, 7.86, 16.85], [-0.46, 8.53, 16.94], [2.16, 5.01, 17.43], [0.77, 1.28, 18.21], [3.34, 3.79, 18.21], [4.53, 5.01, 19.0], [2.0, 3.03, 19.44], [-0.76, 7.87, 19.63], [-3.27, 5.88, 20.06], [0.47, 4.16, 20.83], [-2.12, 7.11, 20.86], [-0.94, 5.89, 21.67], [1.67, 2.45, 21.98], [-1.05, 8.46, 22.36], [1.56, 5.12, 22.63], [0.21, 1.31, 23.5], [2.78, 3.96, 23.46], [4.0, 4.99, 24.35], [1.76, 2.89, 24.59], [0.25, 8.2, 6.61], [-1.77, 5.14, 6.79], [1.88, 6.76, 7.71], [-0.66, 3.94, 7.66], [-4.47, 5.08, 8.41], [-1.98, 2.97, 8.75], [0.49, 7.91, 9.21], [3.1, 5.87, 9.48], [-3.45, 4.16, 10.29], [-0.86, 1.62, 10.3], [0.29, 5.86, 11.1], [-2.21, 2.41, 11.52], [0.17, 8.48, 11.72], [-2.36, 5.01, 12.14], [1.39, 6.74, 12.93], [-1.18, 3.79, 12.93], [0.0, 10.47, 13.71], [-2.51, 3.07, 14.2], [-0.15, 2.39, 14.29], [2.47, 5.92, 14.79], [1.08, 9.64, 15.57], [-1.49, 1.68, 15.57], [-0.31, 0.46, 16.35], [2.32, 7.86, 16.85], [-0.46, 3.07, 16.94], [-2.98, 5.01, 17.43], [0.77, 6.74, 18.21], [-1.8, 3.79, 18.21], [-0.62, 5.01, 19.0], [2.01, 8.52, 19.48], [-0.77, 2.4, 19.61], [1.89, 5.9, 20.04], [0.48, 9.63, 20.89], [3.03, 7.12, 20.86], [4.22, 5.9, 21.69], [1.72, 7.91, 22.08], [-1.02, 3.06, 22.3], [-3.52, 5.07, 22.77], [0.22, 6.73, 23.47], [-2.3, 3.88, 23.55], [-1.22, 5.09, 24.41], [1.42, 8.59, 24.69], [-3.48, 6.18, 45.29], [-1.84, 4.58, 43.94], [0.89, 1.46, 43.85], [4.51, 6.06, 43.38], [-2.71, 3.19, 42.72], [-3.07, 6.13, 42.63], [0.66, 3.37, 43.34], [-1.01, 8.26, 42.86], [-0.44, 5.55, 42.26], [3.31, 6.98, 41.54], [0.67, 9.65, 41.76], [-1.58, 7.09, 41.66], [0.75, 4.18, 41.54], [2.14, 2.91, 40.95], [4.68, 5.55, 40.3], [-0.45, 3.34, 40.43], [-0.4, 7.69, 40.26], [1.57, 5.59, 40.49], [-2.35, 5.56, 40.22], [2.18, 8.22, 39.66], [3.46, 4.16, 39.03], [0.88, 1.4, 39.05], [-1.75, 4.22, 39.07], [0.89, 6.9, 39.0], [-0.39, 5.51, 38.35], [2.18, 2.78, 37.75], [-2.96, 4.87, 37.75], [2.18, 6.14, 37.74], [0.22, 8.24, 37.75], [-1.0, 2.78, 37.75], [4.75, 5.51, 37.14], [-1.67, 6.87, 36.47], [0.91, 4.15, 36.46], [3.46, 6.88, 36.45], [0.89, 9.62, 36.47], [2.18, 8.24, 35.78], [-0.39, 5.51, 35.17], [-0.39, 8.87, 35.18], [-0.39, 2.14, 35.17], [-3.56, 5.51, 35.17], [2.78, 5.51, 35.17], [2.18, 2.78, 34.57], [-1.68, 4.15, 33.89], [0.89, 6.87, 33.89], [3.49, 4.16, 33.88], [0.91, 1.43, 33.89], [4.75, 5.51, 33.2], [2.18, 8.24, 32.6], [2.18, 4.87, 32.6], [-2.97, 6.14, 32.59], [0.22, 2.78, 32.6], [-1.0, 8.24, 32.6], [-0.39, 5.51, 31.99], [3.42, 6.85, 31.3], [0.84, 9.55, 31.26], [-1.65, 6.91, 31.31], [0.92, 4.17, 31.33], [2.18, 2.78, 30.68], [4.69, 5.47, 29.99], [-0.39, 3.29, 30.04], [-0.4, 7.6, 30.0], [1.62, 5.47, 30.08], [-2.47, 5.61, 29.92], [2.14, 8.33, 29.6], [3.22, 4.21, 28.67], [0.92, 1.52, 29.0], [-1.63, 4.17, 28.92], [0.96, 6.89, 28.72], [-0.34, 5.49, 28.23], [1.55, 3.12, 27.73], [2.56, 6.31, 27.69], [0.68, 7.97, 27.22], [-1.87, 3.52, 27.21], [-1.31, 2.33, 24.93], [0.36, 4.03, 26.14], [2.28, 7.43, 26.05], [1.42, 5.98, 25.27]], "largest_force_eV_per_A": 0.025}, "notes_on_the_results": {"warnings": ["GdTaO₄'s bare levels, and so the dipole, are those of its partly filled plane, and may be far from a real surface's. So may the line-up, where the crystals hardly bond.", "Ca₂Ta₂O₇'s bare levels, and so the dipole, are those of its partly filled plane, and may be far from a real surface's. So may the line-up, where the crystals hardly bond.", "The joined cell has rearranged, moving an atom of O in Ca₂Ta₂O₇ by 3.1 Å, and another search could end elsewhere.", "Alone, the slab of Ca₂Ta₂O₇ has rearranged, moving an atom of O by 1.7 Å. Its bare levels are that slab's, and the work is measured against it."]}, "run_times": ["structure search with the learned potential PET-MAD and D3 (161 atoms): 288 s on 16 vCPUs (Intel Xeon).", "r²SCAN+rVV10 potentials and edges of a bulk crystal in our DFT code (12 atoms): 5 s on 16 vCPUs (AMD EPYC).", "HSE06 band edges of a bulk crystal in our DFT code (12 atoms): 31 s on 16 vCPUs (AMD EPYC).", "r²SCAN+rVV10 potentials and edges of a bulk crystal in our DFT code (22 atoms): 8 s on 16 vCPUs (AMD EPYC).", "HSE06 band edges of a bulk crystal in our DFT code (22 atoms): 15 s on 60 vCPUs (Intel Xeon).", "r²SCAN+rVV10 relaxation of a slab in our DFT code, 2 runs (84 to 161 atoms): 179 to 1,479 s each on 16 vCPUs (AMD EPYC).", "r²SCAN+rVV10 single point of a slab in our DFT code, 2 runs (84 to 161 atoms): 159 to 1,423 s each on 16 vCPUs (AMD EPYC, Intel Xeon).", "r²SCAN+rVV10 relaxation of a slab in our DFT code (77 atoms): 56 s on 16 vCPUs (AMD EPYC).", "r²SCAN+rVV10 single point of a slab in our DFT code (77 atoms): 70 s on 16 vCPUs (Intel Xeon)."]}